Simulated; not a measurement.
{"reaction": "SiHI2CH2CH3 + Zn(C2H5)2 → SiI2(CH2CH3)2 + ZnH(C2H5)", "what": "Exchange of ligands in the gas: H on Si changes places with C2H5 on the Zn of Zn(C2H5)2.", "about": "One reaction of two uncharged molecules in the gas. The first is a precursor for atomic layer or chemical vapour deposition, a fragment of one or the product of its earlier exchanges, and the other a co-reactant, etchant, by-product or radical that it may meet. Such reactions run where doses overlap, and are only analogues of those on a surface. The reaction was listed by rule, so the same pair may react faster in another way, and its molecules may never have been made. Each is taken as a monomer, though some, such as BH3 and many of Al's, dimerise. Formulas show which atoms are joined, and no multiple bonds.", "method": {"program": "PySCF 2.15.1, in Gaussian basis sets with density fitting. Elements beyond Kr have scalar-relativistic core potentials, and lighter ones no relativity.", "search": "The learned potential OrbMol-v2 searched each molecule's shapes, conformers and spins. It sought the path from random guesses with the bonds half made, and by drawing the free molecules together, and followed each saddle down on both sides. Isomers of one complex are taken to interconvert freely.", "structures": "The lowest few forms of each molecule and the lowest path's saddles were relaxed in ωB97X-D3(BJ), in def2-TZVP with def2-SVP on C and H. So were that path's intermediates, and the reactants' complex and the deepest one where the potential binds them by over 34 kJ/mol, in one whole spin. That functional also gave the harmonic vibrations (by finite differences), the dipoles, the Mayer bond orders and the Hirshfeld charges, whose free atoms are spherical, spin-restricted Hartree–Fock ones.", "energies": "Single points on those structures in def2-TZVPD, with no counterpoise correction. ωB97M-V is the main method, and each molecule has the spin that is lowest in it. Open shells are unrestricted, and so is a singlet saddle, pair's complex or molecule with a partly filled d shell, where ωB97X-D3(BJ) finds that lower. Those states were tested for stability only in that functional, from which the others start. The d⁰ molecules of Cr, Ru and Os were tested too, unless a doubt says otherwise, but are taken as open shells only where all four functionals prefer that by 8 kJ/mol or more, since exact exchange favours it. Other singlet molecules are restricted and untested. r²SCAN has no exact exchange, and usually puts barriers too low. Spin–orbit coupling is left out, but for the levels of free O, OH and halogen atoms, which are from separate first-order PBE0 runs in our DFT code.", "CCSD(T)": "On restricted Hartree–Fock orbitals with a frozen core, in def2-TZVPP, plus MP2's change on going to def2-QZVPP. It isn't extrapolated to a complete basis. Transition metals' outer s and p shells, and the d shells of Ga to Br and In to I, are correlated in these valence bases with no counterpoise correction, which overbinds their saddles and complexes (by up to 26 kJ/mol, or 39%, in a few tests in MP2).", "thermal_terms": "Ideal gases at 1 bar, of rigid rotors with unscaled harmonic vibrations, each in one conformer. The entropy of modes under about 100 cm⁻¹ is damped by Grimme's formula. All the methods share these terms.", "rates": "Transition-state theory from the free reactants over each saddle, with Eckart's tunnelling. That is in series with their meeting, as hard spheres 5 Å across, and with the products' parting, by detailed balance with such a meeting (or for a single product, with its falling apart at kT/h). They're forward rates, in the limit of high pressure, with any complex in a steady state. An error of 10 kJ/mol changes one eightfold at 300 °C. The shared entropies' error can be tenfold too, and isn't in the spread."}, "known_errors": ["Against measurements on small molecules, ωB97M-V missed three of our five marks. Its reaction enthalpies are off by 7 kJ/mol on average (8%) in 27 cases with no transition metal, which passed, and by 20 (24%) in 14 with one, which missed. Its 16 rates of abstraction are off threefold on average, which passed. Its 12 other rates are off twentyfold, and their changes between like cases by 106%, which missed. The worst are its only two of transition metals: Ti(NMe2)4 with NH3 is ten million times too slow, for no known reason, and Fe(CO)4 with H2, which changes spin, 20,000 times too fast. Its 20 activation energies are off by 7 kJ/mol (42%), which missed. In that order CCSD(T), which lacks that Ti case, is off by 6%, 16%, elevenfold, eightfold and 21%. Four more cases have no calculated rate. Nearly all the rates are of silanes and germanes, and none is of Mo, W, Ru, Rh or Ir, nor of an exchange between centres, a silylation, an addition to an oxo or a transfer of O.", "In 47 random cases with a rate, most of them small, a separate search from other random starts gave one over ten times higher in 1 (2%), by 300,000 times, and over ten times lower in 2.", "DFT refines only the potential's lowest saddle for a stage, unless that fails. "], "molecules": {"SiHI2CH2CH3": {"spin": "singlet", "reacting_bonds": ["Si–H 1.48 Å, order 0.95"], "charges_e": ["Si +0.27"], "dipole_D": 1.95, "symmetry_number": 1}, "Zn(C2H5)2": {"spin": "singlet", "reacting_bonds": ["Zn–C 1.96 Å, order 0.97"], "charges_e": ["Zn +0.48"], "dipole_D": 0.13, "symmetry_number": 2}, "SiI2(CH2CH3)2": {"spin": "singlet", "reacting_bonds": ["Si–C 1.86 Å, order 1.13"], "charges_e": ["Si +0.29"], "dipole_D": 2.38, "symmetry_number": 2}, "ZnH(C2H5)": {"spin": "singlet", "reacting_bonds": ["Zn–H 1.54 Å, order 0.94"], "charges_e": ["Zn +0.41"], "dipole_D": 0.54, "symmetry_number": 1}}, "reaction_enthalpy_at_298_K_kJ_mol": {"ωB97M-V": -46.4, "PW6B95-D3(BJ)": -41.3, "PBE0-D3(BJ)": -43.5, "r²SCAN-D4": -40.7, "CCSD(T)": -35.8, "range": "10.6 kJ/mol, 26% of their mean size", "signs": "agree"}, "of_which_zero_point_kJ_mol": -1.7, "reaction_entropy_at_298_K_J_mol_K": -24.2, "ωB97M-V_reaction_free_energy_at_1_bar_kJ_mol": {"100 °C": -37.6, "200 °C": -35.7, "300 °C": -33.9, "400 °C": -32.2}, "paths": [{"whole_spin": "singlet", "tries": 208, "path": "The lowest found. A lower one may exist.", "stages": [{"saddle_between": "the reactants' complex and the products' complex, by descents on the potential, whose saddle is like this one", "imaginary_mode_cm-1": "114i", "enthalpy_over_the_free_reactants_at_298_K_kJ_mol": {"ωB97M-V": 103.3, "PW6B95-D3(BJ)": 92.9, "PBE0-D3(BJ)": 90.2, "r²SCAN-D4": 92.0, "range": "13.1 kJ/mol, 14% of their mean size", "signs": "agree"}, "of_which_zero_point_kJ_mol": 4.7, "entropy_at_298_K_J_mol_K": -206.2, "parting": ["Si–H 1.58 Å, order 0.54", "Zn–C 2.15 Å, order 0.43"], "forming": ["Si–C 2.21 Å, order 0.62", "Zn–H 1.73 Å, order 0.40"], "other_bonds_between_the_two": ["Si–Zn 2.51 Å, order 0.31"], "charge_on_the_first_reactants_atoms_e": -0.2, "structure_Å": "C 0.00 0.00 0.00; H -0.28 -0.45 -0.97; H 1.10 0.07 0.04; H -0.32 -0.72 0.77; C -0.65 1.37 0.22; H -1.75 1.29 0.16; H -0.39 1.76 1.21; Si -0.01 2.58 -1.07; H 1.10 2.02 -2.04; I 2.16 3.15 0.27; I -0.66 4.91 -1.30; Zn 0.12 0.97 -3.00; C -1.67 2.00 -2.41; H -2.09 0.97 -2.38; H -2.31 2.53 -1.68; C -1.91 2.62 -3.80; H -1.54 3.66 -3.84; H -1.40 2.07 -4.62; H -2.98 2.64 -4.07; C 0.33 -0.49 -4.27; H 1.03 -1.23 -3.84; H 0.81 -0.10 -5.18; C -1.01 -1.17 -4.62; H -0.88 -1.98 -5.35; H -1.49 -1.61 -3.73; H -1.73 -0.45 -5.05"}]}], "rates": {"°C": [100, 200, 300, 400], "log10_rate_constant_cm3_per_molecule_and_s": {"ωB97M-V": [-31.7, -28.5, -26.4, -24.9], "PW6B95-D3(BJ)": [-30.3, -27.4, -25.5, -24.1], "PBE0-D3(BJ)": [-29.9, -27.1, -25.2, -23.9], "r²SCAN-D4": [-30.1, -27.3, -25.4, -24.1], "range": [1.8, 1.4, 1.2, 1.0]}, "ωB97M-V_log10_chance_per_collision": [-22.1, -19.0, -16.9, -15.4], "ωB97M-V_limited_at_300_°C_by": "a saddle", "ωB97M-V_tunnelling_factor_at_the_highest_saddle": [1.0, 1.0, 1.0, 1.0]}, "run_times": ["search over shapes, conformers and spins, with the learned potential OrbMol-v2, 4 runs (9 to 17 atoms): 17 to 42 s each on 4 vCPUs (AMD EPYC).", "ωB97X-D3(BJ) relaxations and vibrations, and single points in four functionals, in PySCF, 3 runs (11 to 17 atoms): 303 to 1,052 s each on 8 vCPUs (AMD EPYC).", "ωB97X-D3(BJ) relaxations and vibrations, and single points in four functionals, in PySCF (9 atoms): 127 s on 4 vCPUs (AMD EPYC).", "search for a reaction's path, with the learned potential OrbMol-v2, 2 runs (26 atoms): 936 to 1,015 s each on 16 vCPUs (AMD EPYC, Intel Xeon).", "ωB97X-D3(BJ) saddle search and vibrations, and single points in four functionals, in PySCF (26 atoms): 4,093 s on 16 vCPUs (Intel Xeon).", "CCSD(T) in a triple-zeta basis, and MP2 in that and a quadruple-zeta one, in PySCF, 2 runs (11 to 15 atoms): 962 to 1,568 s each on 16 vCPUs (AMD EPYC).", "CCSD(T) in a triple-zeta basis, and MP2 in that and a quadruple-zeta one, in PySCF (17 atoms): 4,648 s on 32 vCPUs (AMD EPYC).", "CCSD(T) in a triple-zeta basis, and MP2 in that and a quadruple-zeta one, in PySCF (9 atoms): 245 s on 8 vCPUs (AMD EPYC)."]}